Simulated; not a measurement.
{"property": "local vibrational modes of a defect", "host": "In₀.₅Ga₀.₅As, with In and Ga in alternate (001) planes (the real alloy is mostly random)", "formula": "InGaAs2", "defect": "S on a site of As paired with an interstitial H", "symbol": "S_As–H_i", "charge": "0", "space_group_of_the_host": "P-4m2", "series": ["Local modes of an interstitial H paired with another defect, in In₀.₅Ga₀.₅As, with In and Ga in alternate (001) planes (the real alloy is mostly random)", "Local modes of S_As–H_i in In₀.₅Ga₀.₅As, with In and Ga in alternate (001) planes (the real alloy is mostly random), by charge", "Local modes of S_As–H_i(0) across hosts"], "method": "Every value is calculated by DFT, and not measured, in the plane-wave PAW program VASP 6.6.1, and is in the meta-GGA r²SCAN unless it's under another method's name. The cell has 64 sites, on the lattice of r²SCAN in our DFT code, with a shifted 2×2×2 k-mesh, a cutoff of 500 eV and the PAW files As_GW, Ga_d_GW, H_GW, In_d and S_GW. Each run began with a rough one in PBEsol. The form and spin that it starts from were the lowest at this charge in HSE06, in a search of many sites, shapes and spins in our DFT code, on an earlier build, in which this charge is stable for some Fermi levels. That leaves out states whose carrier spreads into the host's bands. Such a search misses a lower form in about 4% of cases. r²SCAN relaxed that start, and moved each light atom (H#2 and S#1) by ±0.02 Å along three axes. The other force constants began as the perfect supercell's in r²SCAN, with guessed springs for new bonds. Those that a local mode needs were then calculated, by further moves along it, until at least 95% of it lay along calculated moves. That analysis is by our own code. To compare methods, r²SCAN, the screened hybrid HSE06 and the GGAs PBEsol and RPBE were each set to relax the defect in a cell of 64 sites with one k-point, and to move it there along the highest of those modes, up to three (only the highest of a degenerate set), allowing for a small change in their shape. All keep that one lattice. Each method's own would change its values. A stretch's anharmonic levels solve Schrödinger's equation on r²SCAN's curve along that mode alone. That leaves out its coupling to bends, rotation and the neighbours' own motion, which matters most for H between two atoms or in a strong hydrogen bond. There is no dispersion term, spin–orbit coupling, temperature or zero-point expansion of the lattice.", "lab_check": "For modes of H, r²SCAN passed a check against 43 measured lines, mostly stretches, in Si, Ge, III–V and II–VI compounds and oxides. Taking the anharmonic fundamental where one is given, it was 3.3% off on average and 12% at worst, and its changes between defects in one host were 15% off, with the right sign in all 61 that were over 3%. Ten of those stretches have only a harmonic value, which was 5% too high on average. With the same anharmonic shifts, HSE06 was about 4% off (mostly too high), PBEsol 6% (mostly too low) and RPBE 3%. For modes of heavier atoms, r²SCAN passed a check against 45 measured lines in semiconductors, with none in an oxide. It found no mode for one. Its harmonic values of the rest were 2.0% off on average and 9% at worst, and its changes between defects in one host were 8% off, with the right sign in 269 of the 270 that were over 3%. HSE06 was about 2% off, and PBEsol and RPBE 3 to 4% too low. Over both H and heavier atoms, 45 isotope shifts were 4.6% off. Most of the measured lines were read in abstracts, reviews and tables, and no mode in a gap of the host's bands was among them.", "known_error": "No larger cell was tried in this host. In silicon, a cell of this size with this k-mesh mostly gave wavenumbers up to 3% lower than one of 216 sites, and another structure for H beside Pt or Ag. Harder PAW files at 950 eV changed 115 defects' modes by 0.5% on average and 7% at most. Moving every atom changed three defects' by at most 0.2%. A mode near a band's edge can count as local in one cell and not in another, and one can be missed if it's weakly localised, above all in a gap, or if it lies mostly on a displaced neighbour. Under 1,000 cm⁻¹ HSE06's values, which come from its forces, are now and then rough. ", "definitions": "A local mode here lies outside the perfect crystal's phonon bands (over 1% above their top, or in a gap and 2.5% clear of them), and has at least 30% of its kinetic energy on the light atoms and their neighbours. The defect's other atoms may have modes of their own, which are given apart, and only where they were calculated and lie over 2% above the bands. The point group is that of the atoms within about 3 Å of the defect, to 0.05 Å. Modes that it makes degenerate are given as one, at their mean, since the cell's shape and its k-points can split them, and can lower the point group too. Wavenumbers are harmonic unless they're called anharmonic, and are for each element's commonest isotope. Whether a mode shows in infrared absorption or Raman scattering isn't calculated. A light atom's force constants and own wavenumbers are with every other atom held, along its three principal axes, and aren't lines of a spectrum. Its quartiles are those of the wavenumbers among which its kinetic energy along that axis is shared once all atoms move. Inside the host's bands these are rough, since they rest mostly on the perfect crystal's force constants, and are no sharp lines. A small v is a vacancy.", "notes": ["The perfect host's force constants were partly calculated with the PAW file In_d_GW in place of In_d."], "structure_in_r²SCAN": {"shape": "One S lies on a 4-fold site of As, with 1 Ga at 2.37 Å and 2 In at 2.56 Å. One H lies between the sites, with 1 Ga at 1.61 Å. Those two atoms are 5.22 Å apart.", "point_group": "Cs", "atoms_Å": {"S#1": "0.000 0.000 0.000", "H#2": "-4.288 0.001 2.978", "Ga#3": "-3.045 0.001 1.957", "Ga#4": "1.954 0.000 1.347", "In#5": "-0.108 2.039 -1.540", "In#6": "-0.109 -2.039 -1.540"}, "largest_force_left_eV/Å": 0.006}, "electrons_in_r²SCAN": {"net_spin_μB": 0, "least_gap_within_one_spin_at_the_k_point_eV": 1.4, "energies_of_other_net_spins_above_it_unrelaxed_with_64_sites_and_one_k_point_eV": {"2 μB": 1.43}}, "top_of_the_host's_phonon_bands_in_r²SCAN": "267 cm⁻¹, from the force constants of a perfect cell of 216 sites. Those lack the long-range field of the longest longitudinal optical waves, which may lie higher, or in a gap. Without that field a gap among the optical bands can also close, and a mode in it then isn't listed.", "local_modes": [{"r²SCAN_wavenumber_cm⁻¹": 1700, "degeneracy": 1, "lies": "536% above the host's phonon bands", "motion": "It mainly stretches Ga#3–H#2.", "shares_of_its_kinetic_energy": {"H#2": 0.99}, "moves_for_a_longest_of_1": {"H#2": "-0.77 0.00 0.64"}, "changes_of_bonds_with_those_moves": {"H#2–Ga#3": 1.01}, "direction_of_H#2's_move": "50° from the c axis", "isotopes_in_r²SCAN": [{"change": "D in place of H at H#2", "wavenumber_cm⁻¹": 1209, "shift_cm⁻¹": -491.1, "ratio_of_H's_to_D's": 1.406}], "anharmonic_in_r²SCAN": {"fundamental_cm⁻¹": 1632, "change_from_the_harmonic_%": -4.0, "first_overtone_cm⁻¹": 3198, "fundamental_with_D_cm⁻¹": 1174, "ratio_of_H's_to_D's": 1.39, "change_in_Ga#3–H#2_in_Å_and_energy_in_eV": ["-0.360 1.254", "-0.180 0.230", "0.000 0.000", "0.180 0.131", "0.360 0.412", "0.539 0.745"], "notes": ["Of the terms that are left out, the neighbours' giving way to its mean pull would by itself lower it by roughly 1%."]}, "by_method_with_64_sites_and_one_k_point_cm⁻¹": {"r²SCAN": 1700, "HSE06": 1677, "PBEsol": 1595, "RPBE": 1599}, "methods'_range_as_%_of_their_mean": 6.4}, {"r²SCAN_wavenumber_cm⁻¹": 786, "degeneracy": 1, "lies": "194% above the host's phonon bands", "motion": "H#2 moves across its bond to Ga#3: a bend, or wag.", "shares_of_its_kinetic_energy": {"H#2": 0.99}, "moves_for_a_longest_of_1": {"H#2": "0.00 -1.00 0.00"}, "direction_of_H#2's_move": "90° from the c axis", "isotopes_in_r²SCAN": [{"change": "D in place of H at H#2", "wavenumber_cm⁻¹": 558, "shift_cm⁻¹": -228.3, "ratio_of_H's_to_D's": 1.409}], "by_method_with_64_sites_and_one_k_point_cm⁻¹": {"r²SCAN": 785, "HSE06": 770, "PBEsol": 731, "RPBE": 749}, "methods'_range_as_%_of_their_mean": 7.1}, {"r²SCAN_wavenumber_cm⁻¹": 698, "degeneracy": 1, "lies": "161% above the host's phonon bands", "motion": "H#2 moves across its bond to Ga#3: a bend, or wag.", "shares_of_its_kinetic_energy": {"H#2": 0.99}, "moves_for_a_longest_of_1": {"H#2": "-0.64 0.00 -0.77"}, "direction_of_H#2's_move": "40° from the c axis", "isotopes_in_r²SCAN": [{"change": "D in place of H at H#2", "wavenumber_cm⁻¹": 496, "shift_cm⁻¹": -201.3, "ratio_of_H's_to_D's": 1.406}], "by_method_with_64_sites_and_one_k_point_cm⁻¹": {"r²SCAN": 703, "HSE06": 698, "PBEsol": 654, "RPBE": 670}, "methods'_range_as_%_of_their_mean": 7.1}, {"r²SCAN_wavenumber_cm⁻¹": 285, "degeneracy": 1, "lies": "7% above the host's phonon bands", "shares_of_its_kinetic_energy": {"S#1": 0.75, "Ga#4": 0.14}, "moves_for_a_longest_of_1": {"S#1": "-0.63 0.05 -0.78", "Ga#4": "0.27 -0.01 0.10", "In#5": "0.02 -0.04 0.06", "In#6": "0.02 0.03 0.06"}, "changes_of_bonds_with_those_moves": {"S#1–Ga#4": 1.24, "S#1–In#5": -0.6, "S#1–In#6": -0.51}, "direction_of_S#1's_move": "39° from the c axis", "isotopes_in_r²SCAN": [{"change": "³⁴S in place of ³²S at S#1", "wavenumber_cm⁻¹": 279, "shift_cm⁻¹": -6.2}]}, {"r²SCAN_wavenumber_cm⁻¹": 283, "degeneracy": 1, "lies": "6% above the host's phonon bands, but so near them that the longest longitudinal optical waves, which the cell lacks, may reach it", "shares_of_its_kinetic_energy": {"S#1": 0.82, "In#6": 0.05, "In#5": 0.04}, "moves_for_a_longest_of_1": {"S#1": "0.03 1.00 0.03", "Ga#4": "-0.01 -0.10 0.00", "In#5": "-0.01 -0.10 0.07", "In#6": "0.01 -0.10 -0.08"}, "changes_of_bonds_with_those_moves": {"S#1–In#5": -0.9, "S#1–In#6": 0.94}, "direction_of_S#1's_move": "88° from the c axis", "isotopes_in_r²SCAN": [{"change": "³⁴S in place of ³²S at S#1", "wavenumber_cm⁻¹": 276, "shift_cm⁻¹": -6.8}]}], "light_atoms_in_r²SCAN": [{"atom": "H#2", "neighbours_Å": {"Ga#3": 1.608}, "principal_axes": [{"axis": "-0.77 0.00 0.64", "force_constant_eV/Å²": 10.6, "own_wavenumber_cm⁻¹": 1691, "quartiles_cm⁻¹": [1700, 1700, 1700]}, {"axis": "0.00 -1.00 0.00", "force_constant_eV/Å²": 2.28, "own_wavenumber_cm⁻¹": 784, "quartiles_cm⁻¹": [790, 790, 790]}, {"axis": "0.64 0.00 0.77", "force_constant_eV/Å²": 1.79, "own_wavenumber_cm⁻¹": 694, "quartiles_cm⁻¹": [700, 700, 700]}], "harmonic_zero_point_energy_saved_by_D_meV": 57}, {"atom": "S#1", "neighbours_Å": {"Ga#4": 2.373, "In#5": 2.557, "In#6": 2.558}, "principal_axes": [{"axis": "-0.01 1.00 -0.02", "force_constant_eV/Å²": 8.3, "own_wavenumber_cm⁻¹": 266, "quartiles_cm⁻¹": [280, 280, 280]}, {"axis": "-0.58 -0.03 -0.81", "force_constant_eV/Å²": 8.06, "own_wavenumber_cm⁻¹": 262, "quartiles_cm⁻¹": [260, 290, 290]}, {"axis": "0.81 0.00 -0.58", "force_constant_eV/Å²": 3.65, "own_wavenumber_cm⁻¹": 176, "quartiles_cm⁻¹": [120, 190, 210]}]}], "bonds_by_method_with_64_sites_and_one_k_point_Å": {"H#2–Ga#3": {"r²SCAN": 1.61, "HSE06": 1.616, "PBEsol": 1.629, "RPBE": 1.63}, "S#1–Ga#4": {"r²SCAN": 2.373, "HSE06": 2.372, "PBEsol": 2.369, "RPBE": 2.383}}, "host_crystal": {"primitive_cell_Å": ["4.1530 0.0000 0.0000", "0.0000 4.1530 0.0000", "0.0000 0.0000 5.9224"], "supercell_matrices": {"64 sites": [[2, -2, 0], [2, 2, 0], [0, 0, 2]]}}, "run_times": ["r²SCAN relaxation, force constants and local modes, in VASP, in the small cell, on a 2×2×2 k-mesh (65 atoms): 6,862 s on 32 vCPUs (Intel Xeon).", "r²SCAN relaxation and displacements, in VASP, in the small cell (65 atoms): 1,688 s on 16 vCPUs (AMD EPYC).", "HSE06 relaxation and displacements, in VASP, in the small cell (65 atoms): 3,143 s on 32 vCPUs (AMD EPYC).", "PBEsol relaxation and displacements, in VASP, in the small cell (65 atoms): 534 s on 16 vCPUs (Intel Xeon).", "RPBE relaxation and displacements, in VASP, in the small cell (65 atoms): 557 s on 16 vCPUs (AMD EPYC).", "r²SCAN single point at another spin, in VASP, in the small cell (65 atoms): 114 s on 32 vCPUs (AMD EPYC)."]}